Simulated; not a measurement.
{"property": "local vibrational modes of a defect", "host": "4H-SiC", "formula": "SiC", "defect": "F on a site of C paired with Sc on a site of Si", "symbol": "F_C–Sc_Si", "charge": "-1", "space_group_of_the_host": "P6_3mc", "series": ["Local modes of F on a site of C paired with another defect, in 4H-SiC", "Local modes of F_C–Sc_Si in 4H-SiC, by charge", "Local modes of F_C–Sc_Si(-1) across hosts"], "method": "Every value is calculated by DFT, and not measured, in the plane-wave PAW program VASP 6.6.1, and is in the meta-GGA r²SCAN unless it's under another method's name. The cell has 96 sites, on the lattice of r²SCAN in our DFT code, with one mean-value k-point, a cutoff of 500 eV and the PAW files C_GW_new, F_GW_new, Sc_sv_GW and Si. Its charge has a uniform background, and its forces no correction for that. Each run began with a rough one in PBEsol, from neutral atoms, whose mismatch in charge can set off a BRMIX warning there. The form and spin that it starts from were the lowest at this charge in HSE06, in a search of many sites, shapes and spins in our DFT code, on an earlier build, in which this charge is stable for some Fermi levels. That leaves out states whose carrier spreads into the host's bands. Such a search misses a lower form in about 4% of cases. r²SCAN relaxed that start, and moved the light atom (F#1) by ±0.02 Å along three axes. The other force constants began as the perfect supercell's in r²SCAN, with guessed springs for new bonds. Those that a local mode needs were then calculated, by further moves along it, until at least 95% of it lay along calculated moves. That analysis is by our own code. To compare methods, the screened hybrid HSE06 and the GGAs PBEsol and RPBE were each set to relax the defect in that cell, and to move one light atom there along its stiffest axis. All keep that one lattice. Each method's own would change its values. There is no dispersion term, spin–orbit coupling, temperature or zero-point expansion of the lattice.", "lab_check": "For modes of heavier atoms, r²SCAN passed a check against 45 measured lines in semiconductors, with none in an oxide. It found no mode for one. Its harmonic values of the rest were 2.0% off on average and 9% at worst, and its changes between defects in one host were 8% off, with the right sign in 269 of the 270 that were over 3%. HSE06 was about 2% off, and PBEsol and RPBE 3 to 4% too low. Over both H and heavier atoms, 45 isotope shifts were 4.6% off. Most of the measured lines were read in abstracts, reviews and tables, and no mode in a gap of the host's bands was among them.", "known_error": "In 95 defects in oxides, nitrides and other crystals with wide gaps, a cell of about twice this size changed local modes by 0.5% on average and 2.6% at most, but for one that relaxed otherwise. A 2×2×2 k-mesh changed those of about 120 defects by 0.2% on average and 3% at most. Harder PAW files at 950 eV changed 115 defects' modes by 0.5% on average and 7% at most. Moving every atom changed three defects' by at most 0.2%. A mode near a band's edge can count as local in one cell and not in another, and one can be missed if it's weakly localised, above all in a gap, or if it lies mostly on a displaced neighbour. Under 1,000 cm⁻¹ HSE06's values, which come from its forces, are now and then rough. ", "definitions": "A local mode here lies outside the perfect crystal's phonon bands (over 1% above their top, or in a gap and 2.5% clear of them), and has at least 30% of its kinetic energy on the light atoms and their neighbours. The defect's other atoms may have modes of their own, which are given apart, and only where they were calculated and lie over 2% above the bands. The point group is that of the atoms within about 3 Å of the defect, to 0.05 Å. Modes that it makes degenerate are given as one, at their mean, since the cell's shape and its k-points can split them, and can lower the point group too. Wavenumbers are harmonic unless they're called anharmonic, and are for each element's commonest isotope. Whether a mode shows in infrared absorption or Raman scattering isn't calculated. A light atom's force constants and own wavenumbers are with every other atom held, along its three principal axes, and aren't lines of a spectrum. Its quartiles are those of the wavenumbers among which its kinetic energy along that axis is shared once all atoms move. Inside the host's bands these are rough, since they rest mostly on the perfect crystal's force constants, and are no sharp lines. A small v is a vacancy.", "structure_in_r²SCAN": {"shape": "One F lies 0.85 Å from a 4-fold site of C, with 1 Si at 1.61 Å and 1 Sc at 2.03 Å. One Sc lies on a 4-fold site of Si, with 1 F at 2.03 Å and 3 C at 2.12 to 2.17 Å. Those two atoms are 2.03 Å apart.", "point_group": "C1", "atoms_Å": {"F#1": "0.000 0.000 0.000", "Si#2": "-0.019 -0.132 -1.603", "Sc#3": "-1.307 0.567 1.444"}, "largest_force_left_eV/Å": 0.006}, "electrons_in_r²SCAN": {"net_spin_μB": 1, "moments_in_the_atoms'_spheres_μB": {"Sc#3": 0.11}, "least_gap_within_one_spin_at_the_k_point_eV": 0.83, "energies_of_other_net_spins_above_it_unrelaxed_eV": {"3 μB": 1.87}}, "top_of_the_host's_phonon_bands_in_r²SCAN": "956 cm⁻¹, from the force constants of a perfect cell of 160 sites. Those lack the long-range field of the longest longitudinal optical waves, which may lie higher, or in a gap. Without that field a gap among the optical bands can also close, and a mode in it then isn't listed.", "local_modes": "In r²SCAN none was found about F#1, whose motion is shared among the host's own modes, or only weakly localised.", "light_atoms_in_r²SCAN": [{"atom": "F#1", "neighbours_Å": {"Si#2": 1.608, "Sc#3": 2.029}, "angle_between_them_°": 136, "principal_axes": [{"axis": "-0.10 0.06 0.99", "force_constant_eV/Å²": 38.8, "own_wavenumber_cm⁻¹": 745, "quartiles_cm⁻¹": [480, 850, 870]}, {"axis": "0.88 -0.46 0.12", "force_constant_eV/Å²": 4.99, "own_wavenumber_cm⁻¹": 267, "quartiles_cm⁻¹": [140, 140, 330]}, {"axis": "0.46 0.89 -0.01", "force_constant_eV/Å²": 2.07, "own_wavenumber_cm⁻¹": 172, "quartiles_cm⁻¹": [70, 70, 70]}]}], "own_wavenumber_of_F#1_along_its_stiffest_axis": {"by_method_cm⁻¹": {"r²SCAN": 745, "HSE06": 743, "PBEsol": 672, "RPBE": 687}, "methods'_range_as_%_of_their_mean": 10.2}, "bonds_by_method_Å": {"F#1–Si#2": {"r²SCAN": 1.608, "HSE06": 1.608, "PBEsol": 1.64, "RPBE": 1.638}}, "host_crystal": {"primitive_cell_Å": ["3.0779 0.0000 0.0000", "-1.5390 2.6655 0.0000", "0.0000 0.0000 10.0772"], "supercell_matrices": {"96 sites": [[4, 2, 0], [-2, 2, 0], [1, 2, 1]]}}, "run_times": ["r²SCAN relaxation, force constants and local modes, in VASP, in the small cell (96 atoms): 2,395 s on 16 vCPUs (Intel Xeon).", "HSE06 relaxation and displacements, in VASP, in the small cell (96 atoms): 2,022 s on 32 vCPUs (AMD EPYC).", "PBEsol relaxation and displacements, in VASP, in the small cell (96 atoms): 974 s on 16 vCPUs (AMD EPYC).", "RPBE relaxation and displacements, in VASP, in the small cell (96 atoms): 565 s on 16 vCPUs (Intel Xeon).", "r²SCAN single point at another spin, in VASP, in the small cell (96 atoms): 189 s on 16 vCPUs (AMD EPYC)."]}